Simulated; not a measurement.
{"series": "Adsorption of CO on F-ended (0001) faces of semiconductors", "what_changes": "the compound", "about": "These values are gathered from the members' own records, and the series may have further members that aren't given here. A pair of members is compared in the methods that have both. The methods disagree on it if two put it in opposite orders, each by more than any stated margin, and it's otherwise too close to tell if one is within that margin. Signs are counted likewise. A percentage is null where the mean size is within the margin. Agreement between methods doesn't show that they're right.", "quantities": [{"quantity": "adsorption energy, in eV", "methods_and_checks": ["Plane-wave PAW DFT, with one adsorbate in a periodic slab's cell. A learned potential proposed the poses, r²SCAN+rVV10 relaxed the best, and the other functionals took its lowest structure, which they relaxed again on metals and left as it was elsewhere, so another form may be lower in them. Each value is for the lowest structure found in which the adsorbate stays whole, counted from the clean slab and the free adsorbate, and is negative for binding. A member that reacted in every start, or in effect in its lowest structure, is missing. Reactions weren't searched for and no barrier was calculated, so a member with no remark on a lower product may be only metastable too. Members can also differ in their cell, as each one's coverage shows, and unlike surfaces in their slab's thickness and in how fully they're ended."], "members": [{"member": "AlN(0001), with three F for every four top Al atoms", "note": "1.0 per nm²; C bonded to the surface's Al at 2.12 Å, with 3 Al–F bonds of the slab opened; its class is unchecked against measurements", "r²SCAN+rVV10": -1.16, "rev-vdW-DF2": -0.96, "RPBE-D3": -0.98, "HSE06-D3": -1.12, "ωB97M-V": -0.95}, {"member": "GaN(0001), with three F for every four top Ga atoms", "note": "1.0 per nm²; C bonded to the surface's Ga at 2.12 Å; its class is unchecked against measurements", "r²SCAN+rVV10": -0.99, "rev-vdW-DF2": -0.81, "RPBE-D3": -0.74, "HSE06-D3": -0.93, "ωB97M-V": -0.87}, {"member": "fluorinated wurtzite ZnO(0001), with 5.6 bridging F per nm²", "note": "0.9 per nm²; C bonded to the surface's Zn at 2.12 Å; its class is unchecked against measurements", "r²SCAN+rVV10": -0.52, "rev-vdW-DF2": -0.42, "RPBE-D3": -0.35, "HSE06-D3": -0.43, "ωB97M-V": -0.37}], "agreement": {"margin": 0.05, "all methods": {"on_each_member's_sign": {"agree": 3, "disagree": 0}, "on_each_pair's_order": {"agree": 3, "disagree": 0}}, "rev-vdW-DF2 against r²SCAN+rVV10": {"on_each_member's_sign": {"agree": 3, "disagree": 0}, "on_each_pair's_order": {"agree": 3, "disagree": 0}, "mean_difference": 0.16, "mean_absolute_difference_as_percent_of_the_mean_size": 18.0, "mean_absolute_difference_in_changes_between_members_as_percent_of_their_mean_size": 15.6}, "RPBE-D3 against r²SCAN+rVV10": {"on_each_member's_sign": {"agree": 3, "disagree": 0}, "on_each_pair's_order": {"agree": 3, "disagree": 0}, "mean_difference": 0.2, "mean_absolute_difference_as_percent_of_the_mean_size": 22.5, "mean_absolute_difference_in_changes_between_members_as_percent_of_their_mean_size": 12.5}, "HSE06-D3 against r²SCAN+rVV10": {"on_each_member's_sign": {"agree": 3, "disagree": 0}, "on_each_pair's_order": {"agree": 3, "disagree": 0}, "mean_difference": 0.0633, "mean_absolute_difference_as_percent_of_the_mean_size": 7.1, "mean_absolute_difference_in_changes_between_members_as_percent_of_their_mean_size": 7.8}, "ωB97M-V against r²SCAN+rVV10": {"on_each_member's_sign": {"agree": 3, "disagree": 0}, "on_each_pair's_order": {"agree": 3, "disagree": 0}, "mean_difference": 0.16, "mean_absolute_difference_as_percent_of_the_mean_size": 18.0, "mean_absolute_difference_in_changes_between_members_as_percent_of_their_mean_size": 14.1}}}]}